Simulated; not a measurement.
{"formula": "Ba6Nb2O11", "space_group": "P1", "property": "surface energy and band edges", "of": {"face": "(1 -2 0)", "terminations": ["half a plane of O, with O at 0.15 Å and O at 0.24 Å beneath it as cut", "half a plane of O, with 2 O at 0.15 Å, 2 O at 0.29 Å and O at 0.70 Å beneath it as cut"]}, "method": {"name": "r²SCAN on a slab", "program": "dft"}, "notes": ["The cut leaves half of one plane on each side, and a face that ends in a whole plane can have very different values.", "The slab's two sides differ, so its energy and stress are their means, and any pair of numbers is in the order of the terminations.", "The slab is bare and stoichiometric. A learned potential (PET-OMat) chose its cut.", "The remaining notes are on the crystal's structure and ground state.", "In a wide-gap oxide of Ti, V, Nb, Ta, Mo or W, the gap in r²SCAN is typically 0 to 15% below the measured edge of absorption, by our tests."], "caution": "Some of these results are doubtful; see the notes after them.", "structure": {"cell": {"a": 6.188, "b": 6.196, "c": 20.402, "alpha": 91.09, "beta": 97.44, "gamma": 119.54}, "sites": [["Ba", "1a", 0, 0, 0], ["Ba", "1a", 0.0391, 0.4949, 0.6838], ["Ba", "1a", 0.1097, 0.0774, 0.1837], ["Ba", "1a", 0.1797, 0.0384, 0.3732], ["Ba", "1a", 0.2681, 0.6294, 0.8735], ["Ba", "1a", 0.3885, 0.1807, 0.7159], ["Ba", "1a", 0.4752, 0.7615, 0.2161], ["Ba", "1a", 0.5282, 0.7223, 0.4058], ["Ba", "1a", 0.6174, 0.2939, 0.9053], ["Ba", "1a", 0.659, 0.8078, 0.5894], ["Ba", "1a", 0.7249, 0.3666, 0.0888], ["Ba", "1a", 0.9385, 0.4379, 0.5006], ["Nb", "1a", 0.2952, 0.1173, 0.5447], ["Nb", "1a", 0.3641, 0.6821, 0.0447], ["Nb", "1a", 0.7561, 0.3992, 0.2947], ["Nb", "1a", 0.8281, 0.8347, 0.7946], ["O", "1a", 0.0058, 0.5313, 0.3712], ["O", "1a", 0.0275, 0.4567, 0.9885], ["O", "1a", 0.1259, 0.8378, 0.6024], ["O", "1a", 0.1973, 0.9927, 0.8256], ["O", "1a", 0.1991, 0.7991, 0.1048], ["O", "1a", 0.2346, 0.3456, 0.6014], ["O", "1a", 0.3136, 0.4092, 0.1038], ["O", "1a", 0.3648, 0.8955, 0.4895], ["O", "1a", 0.4165, 0.9578, 0.9868], ["O", "1a", 0.4411, 0.4004, 0.2946], ["O", "1a", 0.4591, 0.6219, 0.7634], ["O", "1a", 0.4641, 0.387, 0.4854], ["O", "1a", 0.5226, 0.5571, 0.985], ["O", "1a", 0.5734, 0.0609, 0.3259], ["O", "1a", 0.6245, 0.2343, 0.6042], ["O", "1a", 0.7032, 0.9018, 0.0988], ["O", "1a", 0.7678, 0.9583, 0.8715], ["O", "1a", 0.8066, 0.2653, 0.2181], ["O", "1a", 0.8288, 0.5202, 0.7948], ["O", "1a", 0.8851, 0.738, 0.2636], ["O", "1a", 0.8872, 0.01, 0.7181], ["O", "1a", 0.9589, -0.0014, 0.4858]], "relaxed_in": "r²SCAN", "starting_structure": "a guess, made by putting other elements into another crystal's structure, and relaxing or resizing it with learned potentials", "slab": {"atoms": 228, "thickness_A": 18.6, "surface_cell": {"a": 10.77, "b": 20.4, "gamma": 99.2}}}, "values": {"mean_surface_energy_J_per_m2": null, "ionisation_energy_eV": null, "electron_affinity_eV": null}, "ground_state": {"method": "r²SCAN", "program": "dft", "energy_above_hull_meV_per_atom": 0, "magnetic_order": "none"}, "notes_on_the_results": {"notes": ["Those differ slightly, which adds to the error of any difference between the runs, and can by itself fail a check.", "As cut, the slab has an electric field inside, from a polar cut or from charge that passes between its sides, and it wasn't relaxed. Another termination of this face needn't have one. Such a field tilts a slab's levels, and makes its energy depend on its thickness. So its figures are unreliable, and none is given as a value.", "The cut breaks 13.4 Ba–O (2.57 to 2.96 Å) and 2.3 Nb–O (1.95 to 2.02 Å) bonds per nm², besides 5.5 Ba–O (3.39 to 3.70 Å) contacts, for the two new faces together."], "on_the_method": {"known_error": "None applies, since it gives no value."}}, "run_times": {"this_property": ["The learned potential PET-OMat, first guess at the structure, which DFT may not use (38 atoms): 11 s on 4 vCPUs (AMD EPYC).", "The learned potential PET-OMat, screening and relaxations of candidate slabs, 7 runs: from 1.9 min (at most 128 atoms, 1 face) to 11 min (at most 128 atoms, 15 faces) on 16 vCPUs (AMD EPYC), summing to 35 min.", "r²SCAN single point, 26 runs: from 15 s (38 atoms, 16 k-points) to 8.8 min (114 atoms, 27 k-points, cell with vacuum) on 16 vCPUs (AMD EPYC), summing to 88 min.", "r²SCAN single point, 6 runs (cell with vacuum): from 11 min (190 atoms, 27 k-points) to 15 min (228 atoms, 18 k-points) on 32 vCPUs (AMD EPYC), summing to 75 min.", "r²SCAN single point, 4 runs (76 atoms, cell with vacuum): from 6.6 min (16 k-points) to 36 min (81 k-points) on 16 vCPUs (AMD EPYC), summing to 82 min.", "r²SCAN single point with band energies (38 atoms, 16 k-points, bands at 1 k-point): 15 s on 16 vCPUs (AMD EPYC).", "r²SCAN single point with band energies (38 atoms, 9 k-points, bands at 1 k-point): 29 s on 4 vCPUs (AMD EPYC).", "HSE06 single point with band energies (38 atoms, 9 k-points, bands at 5 k-points): 70 s on 16 vCPUs (AMD EPYC).", "Together these used 95 vCPU-hours.", "These runs were for 12 cuts of its faces together."]}}